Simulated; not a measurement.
{"formula": "KAc(SO4)2", "space_group": "P-1", "property": "Bader charges", "method": {"name": "r²SCAN, with Bader's analysis of the density", "program": "our DFT code", "known_error": "In our tests on over 100 crystals, our DFT code's and VASP's mean charges of an element differed by 0.01 e in the median, and by about 0.3 e at most, in perchlorates, where our DFT code's match a calculation with all the electrons."}, "notes": ["A Bader charge is not an oxidation state: in a salt it's usually smaller, and in an alloy it also counts how the atoms share the space.", "Our own script averages the atoms' charges, and gives any maximum of the density on a bond between two like atoms of a non-metal or metalloid to those atoms.", "The values leave out spin–orbit coupling.", "The remaining notes are on the crystal's structure and ground state.", "The gap in r²SCAN is typically 20 to 30% too narrow, by our tests."], "values": {"mean_charges_e": {"K": 0.9, "Ac": 2.48, "S": 4.08, "O": -1.44}, "mean_basin_volumes_Å3": {"K": 18.4, "Ac": 21.2, "S": 3.4, "O": 15.1}}, "structure": {"cell": {"a": 5.453, "b": 7.109, "c": 8.637, "alpha": 87.51, "beta": 88.43, "gamma": 90.16}, "sites": [["K", "2i", 0.2516, 0.1556, 0.3183], ["Ac", "2i", 0.2022, 0.3266, 0.8037], ["S", "2i", 0.2622, 0.6804, 0.4322], ["S", "2i", 0.2654, 0.8098, 0.9486], ["O", "2i", 0.0428, 0.8039, 0.4236], ["O", "2i", 0.0779, 0.6635, 0.9142], ["O", "2i", 0.1864, 0.8888, 0.0967], ["O", "2i", 0.2479, 0.5493, 0.3029], ["O", "2i", 0.2636, 0.5802, 0.5846], ["O", "2i", 0.2814, 0.9548, 0.8223], ["O", "2i", 0.488, 0.7955, 0.4094], ["O", "2i", 0.4936, 0.285, 0.0373]], "relaxed_in": "r²SCAN", "starting_structure": "a guess, made by putting other elements into another crystal's structure, and relaxing or resizing it with learned potentials"}, "ground_state": {"method": "r²SCAN", "program": "our DFT code", "energy_above_hull_meV_per_atom": 0, "magnetic_order": "none"}, "run_times": {"this_property": ["Our DFT code, r²SCAN single point with Bader charges (24 atoms, 120 k-points): 44 s on 16 vCPUs (Intel Xeon)."]}}